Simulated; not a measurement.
{"series": "Slip in rock-salt NbC", "what_changes": "the fault or slip", "about": "These values are gathered from the members' own records, and the series may have further members that aren't given here. A pair of members is compared in the methods that have both. The methods disagree on it if two put it in opposite orders, each by more than any stated margin, and it's otherwise too close to tell if one is within that margin. Signs are counted likewise. A percentage is null where the mean size is within the margin. Agreement between methods doesn't show that they're right.", "quantities": [{"quantity": "the highest energy on the straight path, in mJ/m²", "methods_and_checks": ["r²SCAN relaxed a member in the DFT code, with plane waves and PAW, and any other functional is a single point on that structure, scaled to its own volume but for HSE06 and TASK. The energy of slip hasn't been checked against measurements."], "members": [{"member": "slip by 1/2[1 -1 0] on (1 1 0)", "r2SCAN": 1477.0, "PBEsol": 1708.0, "RPBE": 1377.0, "LDA": 1772.0}, {"member": "slip by 1/2[1 -1 0] on (1 1 1)", "r2SCAN": 2500.0, "PBEsol": 2707.0, "RPBE": 2331.0, "LDA": 2811.0}, {"member": "slip by 1/2[1 1 0] on (0 0 1)", "r2SCAN": 2336.0, "PBEsol": 2420.0, "RPBE": 2083.0, "LDA": 2550.0}, {"member": "slip by 1/6[-1 -1 2] on (1 1 1)", "r2SCAN": 1632.0, "PBEsol": 1697.0, "RPBE": 1505.0, "LDA": 1757.0}], "agreement": {"margin": 5.0, "all methods": {"on_each_member's_sign": {"agree": 4, "disagree": 0}, "on_each_pair's_order": {"agree": 5, "disagree": 1}}, "PBEsol against r2SCAN": {"on_each_member's_sign": {"agree": 4, "disagree": 0}, "on_each_pair's_order": {"agree": 5, "disagree": 1}, "mean_difference": 147.0, "mean_absolute_difference_as_percent_of_the_mean_size": 7.4, "mean_absolute_difference_in_changes_between_members_as_percent_of_their_mean_size": 16.5}, "RPBE against r2SCAN": {"on_each_member's_sign": {"agree": 4, "disagree": 0}, "on_each_pair's_order": {"agree": 6, "disagree": 0}, "mean_difference": -162.0, "mean_absolute_difference_as_percent_of_the_mean_size": 8.2, "mean_absolute_difference_in_changes_between_members_as_percent_of_their_mean_size": 13.3}, "LDA against r2SCAN": {"on_each_member's_sign": {"agree": 4, "disagree": 0}, "on_each_pair's_order": {"agree": 5, "disagree": 1}, "mean_difference": 236.0, "mean_absolute_difference_as_percent_of_the_mean_size": 11.9, "mean_absolute_difference_in_changes_between_members_as_percent_of_their_mean_size": 16.9}}}]}